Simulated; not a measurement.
{"material": "amorphous Si₃₉Mg₂₈La₁₇Al₁₆ oxide", "family": "silicate, aluminate and oxynitride glasses", "design": {"Al": 16, "Mg": 28, "Sr": 0, "La": 17, "Y": 0, "Sc": 0, "Ta": 0, "Ti": 0, "nitrogen": 0}, "nominal_atomic_percent": {"Si": 15.26, "Mg": 10.96, "La": 6.65, "Al": 6.26, "O": 60.86}, "method": "One small cell of this glass, which a learned potential quenched from the melt. r²SCAN in the DFT code relaxed the atoms without spin, in a cell whose volume the potential had set, and HSE06 was run on the result. A gap lies between a cell's highest filled and lowest empty levels at Γ, so tail and defect states count. The formation energy is from the elements' crystals and O₂ and N₂ molecules, with no correction. The quench is many orders of magnitude faster than any real melt's, and the glass has no hydrogen or pores, so a deposited film may be denser or lighter. This composition may crystallise or unmix when it is really melted.", "check_against_measurements": "None of these values has been checked against measurements.", "atoms_in_the_cell": {"Al": 5, "La": 5, "Mg": 8, "O": 47, "Si": 12}, "shows_crystalline_order": false, "formation_energy_ev_per_atom": -3.122, "r2scan_gap_ev": 4.76, "hse06_gap_ev": 5.906, "relaxation": {"converged": true, "steps": 7, "energy_change_ev": -0.109, "largest_force_left_ev_per_angstrom": 0.054}, "structure_from_the_learned_potential": {"cubic_cell_side_angstrom": 10.085, "positions_angstrom": {"Al": [[1.493, 6.045, 3.012], [4.847, 9.082, 8.792], [8.034, 7.235, 6.394], [6.787, 7.669, 3.571], [8.749, 2.763, 1.699]], "La": [[2.503, 1.213, 6.598], [5.665, 5.888, 9.699], [5.666, 0.371, 2.222], [1.656, 3.982, 0.427], [1.036, 7.939, 0.218]], "Mg": [[1.852, 0.584, 2.689], [6.671, 1.812, 5.768], [6.95, 4.698, 4.534], [2.978, 6.398, 8.068], [8.451, 5.765, 1.857], [3.881, 3.732, 4.145], [5.933, 2.049, 8.966], [8.772, 0.264, 7.959]], "O": [[2.142, 7.537, 6.86], [7.22, 0.129, 6.715], [9.283, 8.392, 6.102], [7.717, 8.924, 2.793], [6.413, 9.054, 9.675], [0.266, 9.55, 2.075], [5.664, 0.308, 4.711], [7.348, 7.298, 8.001], [3.208, 3.328, 6.0], [7.922, 3.181, 5.348], [7.904, 1.773, 8.739], [9.353, 3.754, 7.633], [5.396, 2.555, 7.125], [2.155, 4.393, 3.339], [4.852, 4.643, 1.382], [7.775, 6.898, 0.436], [1.712, 5.877, 9.418], [5.301, 7.853, 2.667], [0.342, 3.873, 5.232], [2.412, 2.302, 8.739], [1.483, 9.338, 5.069], [7.441, 3.921, 2.013], [7.037, 4.135, 9.034], [5.853, 2.228, 0.804], [1.084, 6.803, 4.484], [4.107, 7.572, 9.191], [3.421, 9.544, 2.54], [0.293, 5.863, 1.785], [4.299, 4.95, 7.914], [0.167, 0.699, 6.726], [2.721, 7.017, 2.173], [8.396, 5.587, 5.97], [2.515, 1.688, 1.158], [4.347, 0.595, 9.433], [8.214, 1.151, 2.021], [5.366, 2.81, 3.26], [9.274, 0.321, 4.293], [9.363, 3.348, 0.139], [6.638, 7.957, 5.381], [1.892, 1.903, 4.196], [7.471, 6.146, 3.44], [5.236, 4.646, 5.389], [0.086, 3.047, 2.64], [4.789, 9.293, 7.027], [1.905, 9.854, 9.375], [9.089, 8.888, 9.265], [3.52, 7.789, 4.575]], "Si": [[9.054, 4.096, 6.074], [6.02, 9.412, 5.969], [8.397, 3.3, 8.881], [7.712, 8.078, 9.409], [4.572, 3.919, 6.696], [8.952, 9.972, 2.746], [10.015, 9.698, 5.55], [2.045, 7.765, 5.316], [1.053, 3.254, 3.915], [5.835, 3.463, 1.833], [2.772, 1.069, 9.761], [3.72, 8.019, 2.971]]}}, "structure_relaxed_by_dft": {"cubic_cell_side_angstrom": 10.085, "positions_angstrom": {"Al": [[1.474, 6.063, 2.98], [4.836, 9.072, 8.793], [8.051, 7.224, 6.417], [6.805, 7.683, 3.587], [8.718, 2.767, 1.759]], "La": [[2.524, 1.262, 6.56], [5.597, 5.884, 9.765], [5.674, 0.329, 2.162], [1.579, 3.99, 0.364], [1.101, 7.919, 0.154]], "Mg": [[1.866, 0.601, 2.646], [6.656, 1.807, 5.705], [7.026, 4.739, 4.547], [3.01, 6.393, 7.999], [8.468, 5.782, 1.843], [3.923, 3.808, 4.066], [5.922, 2.086, 8.934], [8.766, 0.253, 7.979]], "O": [[2.065, 7.497, 6.853], [7.23, 0.149, 6.708], [9.296, 8.397, 6.17], [7.713, 8.919, 2.75], [6.393, 9.005, 9.701], [0.282, 9.562, 2.09], [5.68, 0.261, 4.696], [7.324, 7.286, 8.003], [3.23, 3.375, 5.936], [7.94, 3.188, 5.375], [7.894, 1.766, 8.758], [9.35, 3.748, 7.681], [5.389, 2.568, 7.076], [2.139, 4.41, 3.333], [4.861, 4.64, 1.53], [7.731, 6.858, 0.428], [1.766, 5.848, 9.376], [5.296, 7.845, 2.714], [0.371, 3.862, 5.276], [2.431, 2.304, 8.708], [1.451, 9.34, 5.069], [7.425, 3.922, 2.126], [6.996, 4.128, 9.05], [5.875, 2.243, 0.801], [1.025, 6.808, 4.446], [4.057, 7.581, 9.2], [3.433, 9.545, 2.527], [0.309, 5.886, 1.715], [4.35, 4.963, 7.868], [0.163, 0.718, 6.737], [2.729, 7.021, 2.165], [8.431, 5.574, 5.987], [2.539, 1.714, 1.131], [4.37, 0.618, 9.41], [8.21, 1.147, 2.047], [5.363, 2.696, 3.278], [9.219, 0.285, 4.32], [9.295, 3.367, 0.186], [6.674, 7.954, 5.387], [1.883, 1.902, 4.169], [7.546, 6.187, 3.453], [5.276, 4.658, 5.326], [0.052, 3.076, 2.691], [4.814, 9.275, 7.028], [1.945, 9.856, 9.368], [9.079, 8.861, 9.276], [3.459, 7.775, 4.582]], "Si": [[9.075, 4.08, 6.113], [6.046, 9.409, 5.978], [8.358, 3.294, 8.907], [7.702, 8.047, 9.411], [4.601, 3.945, 6.639], [8.96, 9.962, 2.756], [9.997, 9.705, 5.576], [1.98, 7.763, 5.317], [1.063, 3.27, 3.932], [5.837, 3.422, 1.895], [2.791, 1.082, 9.743], [3.708, 8.021, 2.994]]}}, "run_times": ["a learned potential's quench at 7 K/ps in LAMMPS, 4 melts to a run, 4 runs (401 atoms): 3,106 to 3,146 s each on 4 vCPUs (Intel Xeon).", "a learned potential's quench of 6 small cells in LAMMPS (79 atoms): 165 s on 4 vCPUs (Intel Xeon).", "r²SCAN relaxation, 6 runs (77 to 79 atoms): 24 to 43 s each on 16 vCPUs (AMD EPYC, Intel Xeon).", "r²SCAN single point, 6 runs (77 to 79 atoms): 5 to 9 s each on 16 vCPUs (AMD EPYC, Intel Xeon).", "HSE06 single point, 6 runs (77 to 79 atoms): 11 to 27 s each on 16 vCPUs (AMD EPYC, Intel Xeon)."]}